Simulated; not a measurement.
{"property": "the segregation of a surface solute to a step, and its effect on the step's energy", "crystal": "fcc Cu", "terrace": "(100)", "step": "the step along [011]", "guest": "Si", "series": ["Solutes at the step along [011] on Cu(100), by the guest", "Si as a solute at steps, by the surface and its step"], "method": "Plane-wave PAW DFT in VASP 6.6.1, in r²SCAN+rVV10, PBEsol and RPBE, with the datasets Si and Cu (made for PBE), a cutoff of 400 eV and 0.3 eV of first-order Methfessel–Paxton smearing, from which the energies are extrapolated to none. In rVV10, b is 11.95. PBEsol relaxed the atoms, keeping their symmetry, until no force passed 0.019 eV/Å, with rough real-space projectors and 12 k-points in the whole zone. Each method's energy is a single point on that structure, stretched to the method's own bulk lattice, on 39 k-points in PBEsol and as dense a mesh in the others. The runs have no spin. There is no spin–orbit, zero-point or thermal term. No reconstruction was tried, though some real faces and edges have one. The slab is a (9 -1 1) vicinal face of 81 atoms, about 6 layers thick with its lowest 39 atoms held, whose terraces are 11.4 Å wide. It has one guest in each 7.6 Å along the steps. The k-mesh is about 1.4 times as dense each way as our usual one. All sites share that cell and k-mesh, and the single points have a dipole correction.", "definitions": "The guest took the place of one Cu atom in the top layer: in the terrace's middle, in the step's edge, or in its foot, which is the lower terrace's first bare row. It was also added against the step, where the next row would begin, and in each sort of hollow in the terrace's middle. Those slabs have one more Cu atom, which is counted at the bulk metal's energy, as if it came from a kink. Deeper sites, kinks and pairs of guests weren't tried, and any of them may lie lower. The binding is the lowest energy in the terrace's middle less the lowest at the step, so a positive one means that the guest gathers at steps. The ratio of occupancies is the Boltzmann factor of that alone, for dilute guests in equilibrium. The change in the step's energy is for moving one guest from the terraces to each 7.6 Å of step. Distances are PBEsol's, with the edge and the terrace's plane taken at the unrelaxed sites, and neighbours' coordinates are along the step, across it towards the lower terrace, and up from the terrace. A change in the work function is from the clean slab's, is converged only to about 0.04 eV, and is left out where a run's density hadn't settled enough for that.", "known_errors": "This method missed our check against 30 observations of whether a guest gathers at steps, which asked it to beat always guessing steps. The sign of r²SCAN+rVV10's binding was right in 27 of the 29 that it was run on, and PBEsol's and RPBE's in 28 of 30, exactly as many as by that guess. Every wrong sign was that of a binding within about 0.06 eV of zero, and r²SCAN+rVV10's for Fe in Pt compared unlike magnetic states. The test is weak: only two of the observed guests stay on terraces, several were seen as rows and not as single atoms, and it doesn't test the binding's size. Those counts are for our usual k-mesh. On a denser one, r²SCAN+rVV10's binding of S on Cu(100) goes from just under zero to 0.02 eV, which makes that sign wrong too. The cell's size is the largest numerical error that we found. In PBEsol tests of guests on Cu, Mo and Ru, terraces about 1.5 times as wide moved the binding by 0.01 to 0.12 eV, which is 5 to 40% of those over 0.1 eV. From five to seven layers, that of Cu in Mo ranged from 0.30 to 0.35 eV. From five to eight, that of In in Cu fell from 0.13 to 0.09 eV, though on a denser k-mesh only from 0.11 to 0.10. Denser meshes moved four guests' bindings by at most 0.02 eV (17%), but that of S on a thinner slab of Cu(100) from 0.03 to 0.06 eV. For 40 guests on Cu and Ag that we chose for their sensitivity to the mesh, one 1.4 times as dense each way as our usual one moved the bindings by a median of 0.03 eV and by at most 0.05 eV, and those over 0.1 eV by 4 to 30%. On Al, a mesh 1.7 times as dense each way as our usual one moved them by up to 0.05 eV, which took that of Ag from 0.25 to 0.20 eV (20%). Relaxing in each method moved those of In and O on Cu, which have no spin, by under 0.01 eV (5%). In r²SCAN+rVV10 it lowered that of Mo in Cu, whose moment differs between methods, by 0.03 eV (19%). Randomly moved starts found no lower site in four cases.", "binding_to_the_step_eV": {"r²SCAN+rVV10": 0.19, "PBEsol": 0.16, "RPBE": 0.15}, "agreement": "The methods agree on its sign, and their range is 24% of their mean.", "energies_relative_to_that_in_the_terrace_eV": {"in the edge": {"r²SCAN+rVV10": -0.19, "PBEsol": -0.16, "RPBE": -0.15}, "in the foot": {"r²SCAN+rVV10": 0.04, "PBEsol": 0.0, "RPBE": -0.02}, "added against the step": {"r²SCAN+rVV10": 0.2, "PBEsol": 0.23, "RPBE": 0.17}, "added on the terrace": {"r²SCAN+rVV10": 0.58, "PBEsol": 0.63, "RPBE": 0.48}}, "lowest_at_the_step": {"r²SCAN+rVV10": "in the edge", "PBEsol": "in the edge", "RPBE": "in the edge"}, "check_of_the_k_mesh": "On the relaxations' mesh, which is about 2.1 times as coarse each way, PBEsol's binding changes by +39 meV (24%), and its energies relative to the terrace by up to 85 meV.", "log10_of_the_ratio_of_the_best_step_site's_occupancy_to_the_best_terrace_site's": {"25 °C": {"r²SCAN+rVV10": 3.2, "PBEsol": 2.7, "RPBE": 2.5}, "200 °C": {"r²SCAN+rVV10": 2.0, "PBEsol": 1.7, "RPBE": 1.6}, "400 °C": {"r²SCAN+rVV10": 1.4, "PBEsol": 1.2, "RPBE": 1.1}}, "change_in_the_step's_energy_at_this_coverage_meV_per_ang": {"r²SCAN+rVV10": -25, "PBEsol": -21, "RPBE": -19}, "clean_step_energy_from_thicker_slabs_meV_per_ang": {"r²SCAN+rVV10": 71, "PBEsol": 65, "RPBE": 46}, "sites": [{"site": 1, "place": "in the terrace", "nearest_atoms": "4 Cu of the terrace at 2.42 to 2.48 Å and 4 Cu beneath the surface at 2.49 Å", "above_the_terrace's_plane_ang": -0.06, "energy_relative_to_that_in_the_terrace_eV": {"r²SCAN+rVV10": 0.0, "PBEsol": 0.0, "RPBE": 0.0}, "neighbours_from_the_guest_ang": ["Cu 0.00 2.42 0.04", "Cu 0.00 -2.44 0.06", "Cu 2.48 0.00 0.06", "Cu -2.48 0.00 0.06", "Cu -1.27 -1.27 -1.73", "Cu 1.27 -1.27 -1.73", "Cu -1.27 1.25 -1.75", "Cu 1.27 1.25 -1.75"]}, {"site": 2, "place": "in the edge", "nearest_atoms": "2 Cu of the foot at 2.41 Å, 2 Cu beneath the surface at 2.43 Å, 1 Cu of the terrace at 2.44 Å and 2 Cu of the edge at 2.47 Å", "beyond_the_edge_ang": -0.05, "above_the_edge_ang": -0.17, "energy_relative_to_that_in_the_terrace_eV": {"r²SCAN+rVV10": -0.19, "PBEsol": -0.16, "RPBE": -0.15}, "neighbours_from_the_guest_ang": ["Cu -1.26 1.37 -1.53", "Cu 1.26 1.37 -1.53", "Cu -1.27 -1.24 -1.67", "Cu 1.27 -1.24 -1.67", "Cu 0.00 -2.44 0.11", "Cu 2.47 -0.04 0.10", "Cu -2.47 -0.04 0.10"]}, {"site": 3, "place": "in the foot", "nearest_atoms": "2 Cu of the edge at 2.41 Å, 1 Cu of the terrace at 2.42 Å, 5 Cu beneath the surface at 2.53 to 2.64 Å and 2 Cu of the foot at 2.53 Å", "beyond_the_edge_ang": 1.33, "above_the_edge_ang": -1.68, "energy_relative_to_that_in_the_terrace_eV": {"r²SCAN+rVV10": 0.04, "PBEsol": 0.0, "RPBE": -0.02}, "change_in_the_work_function_eV": {"PBEsol": -0.01}, "neighbours_from_the_guest_ang": ["Cu 1.25 -1.37 1.54", "Cu -1.25 -1.37 1.54", "Cu 0.00 2.42 -0.10", "Cu 2.53 -0.01 -0.03", "Cu -2.53 -0.01 -0.03", "Cu -1.26 1.17 -1.85", "Cu 1.26 1.17 -1.85", "Cu 1.25 -1.32 -1.85", "Cu -1.25 -1.32 -1.85", "Cu 0.00 -2.64 -0.13"]}, {"site": 4, "place": "added against the step", "nearest_atoms": "2 Cu of the foot at 2.33 Å, 2 Cu of the terrace at 2.36 Å and 1 Cu of the edge at 2.39 Å", "beyond_the_edge_ang": 2.42, "above_the_edge_ang": -0.27, "energy_relative_to_that_in_the_terrace_eV": {"r²SCAN+rVV10": 0.2, "PBEsol": 0.23, "RPBE": 0.17}, "change_in_the_work_function_eV": {"PBEsol": 0.05}, "neighbours_from_the_guest_ang": ["Cu -1.35 -1.16 -1.50", "Cu 1.35 -1.16 -1.50", "Cu -1.28 1.39 -1.42", "Cu 1.28 1.39 -1.42", "Cu 0.00 -2.38 0.20", "Cu 0.00 0.09 -3.26"]}, {"site": 5, "place": "added on the terrace", "nearest_atoms": "4 Cu of the terrace at 2.29 Å", "above_the_terrace's_plane_ang": 1.37, "energy_relative_to_that_in_the_terrace_eV": {"r²SCAN+rVV10": 0.58, "PBEsol": 0.63, "RPBE": 0.48}, "change_in_the_work_function_eV": {"PBEsol": 0.08}, "neighbours_from_the_guest_ang": ["Cu 1.31 1.29 -1.36", "Cu -1.31 1.29 -1.36", "Cu 1.31 -1.32 -1.34", "Cu -1.31 -1.32 -1.34", "Cu 0.00 -0.03 -3.13"]}], "clean_slab_in_PBEsol": {"work_function_eV": 4.59, "atom_of_the_terrace": {"neighbours_within_3.0_ang": 8, "filled_d_states'_centre_relative_to_the_Fermi_level_eV": -2.44}, "atom_of_the_foot": {"neighbours_within_3.0_ang": 10, "filled_d_states'_centre_relative_to_the_Fermi_level_eV": -2.66}, "atom_of_the_edge": {"neighbours_within_3.0_ang": 7, "filled_d_states'_centre_relative_to_the_Fermi_level_eV": -2.41}}, "bulk_lattices_ang": {"r²SCAN+rVV10": {"a": 3.571}, "PBEsol": {"a": 3.57}, "RPBE": {"a": 3.677}}, "run_times": ["r²SCAN+rVV10 fit of a bulk lattice, in VASP (1 atoms): 269 s on 16 vCPUs (AMD EPYC).", "PBEsol fit of a bulk lattice, in VASP (1 atoms): 50 s on 16 vCPUs (AMD EPYC).", "RPBE fit of a bulk lattice, in VASP (1 atoms): 55 s on 16 vCPUs (AMD EPYC).", "PBEsol relaxation of a slab, in VASP (27 atoms): 529 s on 16 vCPUs (AMD EPYC).", "PBEsol relaxation of a slab, in VASP, 5 runs (81 to 82 atoms): 1,128 to 1,490 s each on 32 vCPUs (AMD EPYC).", "PBEsol single point of a slab, in VASP, 7 runs (81 to 82 atoms): 968 to 1,618 s each on 32 vCPUs (AMD EPYC, Intel Xeon).", "r²SCAN+rVV10 single point of a slab, in VASP, 5 runs (81 to 82 atoms): 1,572 to 8,854 s each on 32 vCPUs (AMD EPYC, Intel Xeon).", "RPBE single point of a slab, in VASP, 5 runs (81 to 82 atoms): 1,388 to 2,220 s each on 32 vCPUs (AMD EPYC, Intel Xeon)."]}